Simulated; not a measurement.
{"property": "local vibrational modes of a defect", "host": "4H-SiC", "formula": "SiC", "defect": "B on a site of C paired with S on a site of C", "symbol": "B_C–S_C", "charge": "0", "space_group_of_the_host": "P6_3mc", "series": ["Local modes of B on a site of C paired with another defect, in 4H-SiC", "Local modes of B_C–S_C in 4H-SiC, by charge", "Local modes of B_C–S_C(0) across hosts"], "method": "Every value is calculated by DFT, and not measured, in the plane-wave PAW program VASP 6.6.1, and is in the meta-GGA r²SCAN unless it's under another method's name. The cell has 96 sites, on the lattice of r²SCAN in our DFT code, with one mean-value k-point, a cutoff of 500 eV and the PAW files B_GW, C_GW_new, S_GW and Si. Each run began with a rough one in PBEsol. The form and spin that it starts from were the lowest at this charge in HSE06, in a search of many sites, shapes and spins in our DFT code, on an earlier build, in which this charge is stable for some Fermi levels. That leaves out states whose carrier spreads into the host's bands. Such a search misses a lower form in about 4% of cases. r²SCAN relaxed that start, and moved the light atom (B#1) by ±0.02 Å along three axes. The other force constants began as the perfect supercell's in r²SCAN, with guessed springs for new bonds. Those that a local mode needs were then calculated, by further moves along it, until at least 95% of it lay along calculated moves. That analysis is by our own code. To compare methods, the screened hybrid HSE06 and the GGAs PBEsol and RPBE were each set to relax the defect in that cell, and to move one light atom there along its stiffest axis. All keep that one lattice. Each method's own would change its values. There is no dispersion term, spin–orbit coupling, temperature or zero-point expansion of the lattice.", "lab_check": "For modes of heavier atoms, r²SCAN passed a check against 45 measured lines in semiconductors, with none in an oxide. It found no mode for one. Its harmonic values of the rest were 2.0% off on average and 9% at worst, and its changes between defects in one host were 8% off, with the right sign in 269 of the 270 that were over 3%. HSE06 was about 2% off, and PBEsol and RPBE 3 to 4% too low. Over both H and heavier atoms, 45 isotope shifts were 4.6% off. Most of the measured lines were read in abstracts, reviews and tables, and no mode in a gap of the host's bands was among them.", "known_error": "In 95 defects in oxides, nitrides and other crystals with wide gaps, a cell of about twice this size changed local modes by 0.5% on average and 2.6% at most, but for one that relaxed otherwise. A 2×2×2 k-mesh changed those of about 120 defects by 0.2% on average and 3% at most. Harder PAW files at 950 eV changed 115 defects' modes by 0.5% on average and 7% at most. Moving every atom changed three defects' by at most 0.2%. A mode near a band's edge can count as local in one cell and not in another, and one can be missed if it's weakly localised, above all in a gap, or if it lies mostly on a displaced neighbour. Under 1,000 cm⁻¹ HSE06's values, which come from its forces, are now and then rough. ", "definitions": "A local mode here lies outside the perfect crystal's phonon bands (over 1% above their top, or in a gap and 2.5% clear of them), and has at least 30% of its kinetic energy on the light atoms and their neighbours. The defect's other atoms may have modes of their own, which are given apart, and only where they were calculated and lie over 2% above the bands. The point group is that of the atoms within about 3 Å of the defect, to 0.05 Å. Modes that it makes degenerate are given as one, at their mean, since the cell's shape and its k-points can split them, and can lower the point group too. Wavenumbers are harmonic unless they're called anharmonic, and are for each element's commonest isotope. Whether a mode shows in infrared absorption or Raman scattering isn't calculated. A light atom's force constants and own wavenumbers are with every other atom held, along its three principal axes, and aren't lines of a spectrum. Its quartiles are those of the wavenumbers among which its kinetic energy along that axis is shared once all atoms move. Inside the host's bands these are rough, since they rest mostly on the perfect crystal's force constants, and are no sharp lines. A small v is a vacancy.", "notes": ["In the search this charge was stable over less than 0.15 eV of Fermi levels in HSE06, so it may not occur in equilibrium."], "structure_in_r²SCAN": {"shape": "One S lies on a 4-fold site of C, with 4 Si at 2.16 to 2.26 Å. One B lies on a 4-fold site of C, with 4 Si at 1.87 to 1.92 Å. Those two atoms are 3.16 Å apart.", "point_group": "C1, but within 0.15 Å of Cs", "atoms_Å": {"B#1": "0.000 0.000 0.000", "Si#2": "-1.587 0.917 0.368", "Si#3": "-0.026 -1.798 0.638", "Si#4": "1.544 0.918 0.641", "Si#5": "-0.018 0.010 -1.917", "S#6": "-1.585 0.952 2.565"}, "largest_force_left_eV/Å": 0.003}, "electrons_in_r²SCAN": {"net_spin_μB": 1, "least_gap_within_one_spin_at_the_k_point_eV": 0.86, "energies_of_other_net_spins_above_it_unrelaxed_eV": {"3 μB": 2.88}}, "top_of_the_host's_phonon_bands_in_r²SCAN": "956 cm⁻¹, from the force constants of a perfect cell of 160 sites. Those lack the long-range field of the longest longitudinal optical waves, which may lie higher, or in a gap. Without that field a gap among the optical bands can also close, and a mode in it then isn't listed.", "local_modes": "In r²SCAN none was found about B#1, whose motion is shared among the host's own modes, or only weakly localised.", "light_atoms_in_r²SCAN": [{"atom": "B#1", "neighbours_Å": {"Si#2": 1.869, "Si#3": 1.908, "Si#4": 1.908, "Si#5": 1.917}, "principal_axes": [{"axis": "-0.84 0.48 -0.26", "force_constant_eV/Å²": 30.0, "own_wavenumber_cm⁻¹": 861, "quartiles_cm⁻¹": [850, 960, 960]}, {"axis": "0.50 0.87 0.01", "force_constant_eV/Å²": 27.3, "own_wavenumber_cm⁻¹": 820, "quartiles_cm⁻¹": [810, 890, 930]}, {"axis": "-0.23 0.12 0.97", "force_constant_eV/Å²": 24.5, "own_wavenumber_cm⁻¹": 778, "quartiles_cm⁻¹": [780, 820, 870]}]}], "own_wavenumber_of_B#1_along_its_stiffest_axis": {"by_method_cm⁻¹": {"r²SCAN": 861, "HSE06": 863, "PBEsol": 845, "RPBE": 853}, "methods'_range_as_%_of_their_mean": 2.1}, "bonds_by_method_Å": {"mean from B#1 to Si#2, Si#3, Si#4 and Si#5": {"r²SCAN": 1.901, "HSE06": 1.902, "PBEsol": 1.903, "RPBE": 1.901}}, "host_crystal": {"primitive_cell_Å": ["3.0779 0.0000 0.0000", "-1.5390 2.6655 0.0000", "0.0000 0.0000 10.0772"], "supercell_matrices": {"96 sites": [[4, 2, 0], [-2, 2, 0], [1, 2, 1]]}}, "run_times": ["r²SCAN relaxation, force constants and local modes, in VASP, in the small cell (96 atoms): 1,644 s on 16 vCPUs (AMD EPYC).", "HSE06 relaxation and displacements, in VASP, in the small cell (96 atoms): 1,523 s on 32 vCPUs (AMD EPYC).", "PBEsol relaxation and displacements, in VASP, in the small cell (96 atoms): 429 s on 16 vCPUs (Intel Xeon).", "RPBE relaxation and displacements, in VASP, in the small cell (96 atoms): 898 s on 16 vCPUs (Intel Xeon).", "r²SCAN single point at another spin, in VASP, in the small cell (96 atoms): 121 s on 16 vCPUs (Intel Xeon)."]}